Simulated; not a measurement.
{"property": "segregation of a dopant, solute or vacancy to a planar fault", "host": "Mo", "host_structure": "bcc", "fault": "top of the slip by 1/2[1 1 -1] on (1 1 2)", "guest": "Pd on a site of Mo", "series": ["Guests on sites of Mo at the top of the slip by 1/2[1 1 -1] on (1 1 2) in bcc Mo"], "definition": "A segregation energy is that of the cell with the guest at a site, less that with it at the reference, 11.0 Å from the fault's middle. A negative one means that the fault binds the guest. The crystal has slipped by 0.43 of the vector, where its energy is highest, so a negative one lowers the barrier to slip.", "method": "r²SCAN, with plane waves and PAW, in a fixed periodic cell of 102 sites, in which the faults lie 22 Å apart and the guest 8.9 Å from its images. The learned potential PET-MAD, which knows no charge, relaxed 15 starts, with the guest or its neighbours pushed off each site. r²SCAN relaxed every atom, from each ideal site, keeping each start's symmetry, with each atomic plane's centre held sideways. The plane waves faded out smoothly about a cutoff of 450 eV, with Gaussian smearing of 0.2 eV, and energies are taken to zero width. It was relaxed on 4×4×1 k-points, and its energy is on 7×7×2. The DFT code's search for lower electronic states ran on each final structure, on the coarser mesh, and included magnetic ones. PBEsol and RPBE repeated the main sites as single points on r²SCAN's structures, at 360 and 360 eV. The structures were scaled by 0.993 for PBEsol and 1.008 for RPBE, which brings the pure host to that functional's own volume. There is no spin–orbit coupling, and no vibration or temperature. Neighbours are listed out to 3.33 Å, or to 1.22 times the nearest one's distance if that is more.", "known_errors": "These segregation energies haven't been checked against measurements. Wider or longer cells, or denser k-meshes, moved the energies of ten substitutional solutes in nonmagnetic elemental metals by 0.005 eV (5%) on average, and at most by 0.02. Larger cells weren't tried in compounds. A search with three times the starts and no symmetry changed one of 13 cases drawn at random, none of them an interstitial, by over 0.01 eV. That was Ni in TiN, by 0.06, which can leave its site in several directions. A metal's expansion is an estimate, corrected by the finer mesh's stress and a guessed stiffness, and can differ by 0.05 Å from its relaxed structure's.", "segregation_energy_on_the_site_nearest_the_fault's_middle_eV": {"r2SCAN": -1.025, "PBEsol": -0.99, "RPBE": -0.961}, "agreement": "The methods agree on the sign. They span 0.064, or 6% of their mean size.", "sites": [{"height_ang": -0.75, "segregation_energy_eV": {"r2SCAN": -1.025, "PBEsol": -0.99, "RPBE": -0.961}, "r2SCAN": {"without_the_guest": {"neighbours_ang": "2 Mo at 2.701, 3 Mo at 2.724, 2 Mo at 2.729, 1 Mo at 2.857, 3 Mo at 3.147", "bader_charge_e": -0.03}, "neighbours_ang": "1 Mo at 2.691, 2 Mo at 2.702, 2 Mo at 2.745, 1 Mo at 2.810, 1 Mo at 2.829, 1 Mo at 2.902, 2 Mo at 3.067, 1 Mo at 3.103", "move_off_the_site_ang": 0.06, "bader_charge_e": -0.86, "segregation_on_the_coarser_mesh_eV": -1.019}}, {"height_ang": -2.03, "segregation_energy_eV": {"r2SCAN": -0.666, "PBEsol": -0.617, "RPBE": -0.606}, "r2SCAN": {"without_the_guest": {"neighbours_ang": "1 Mo at 2.715, 4 Mo at 2.727, 2 Mo at 2.730, 1 Mo at 2.857, 1 Mo at 3.139, 4 Mo at 3.150", "bader_charge_e": 0.02}, "neighbours_ang": "1 Mo at 2.755, 2 Mo at 2.769, 2 Mo at 2.775, 1 Mo at 2.783, 2 Mo at 2.805, 2 Mo at 3.075, 1 Mo at 3.130, 2 Mo at 3.154", "move_off_the_site_ang": 0.06, "bader_charge_e": -0.87, "segregation_on_the_coarser_mesh_eV": -0.66}}, {"height_ang": -3.32, "segregation_energy_eV": {"r2SCAN": -0.081}, "r2SCAN": {"without_the_guest": {"neighbours_ang": "1 Mo at 2.715, 3 Mo at 2.722, 4 Mo at 2.730, 1 Mo at 3.139, 3 Mo at 3.145, 2 Mo at 3.152", "bader_charge_e": 0.01}, "neighbours_ang": "1 Mo at 2.753, 3 Mo at 2.767, 2 Mo at 2.772, 1 Mo at 2.781, 1 Mo at 2.787, 1 Mo at 3.070, 2 Mo at 3.099, 1 Mo at 3.103, 2 Mo at 3.119", "move_off_the_site_ang": 0.02, "bader_charge_e": -0.87, "segregation_on_the_coarser_mesh_eV": -0.07}}, {"height_ang": -9.74, "segregation_energy_eV": {"r2SCAN": 0.018}, "r2SCAN": {"without_the_guest": {"neighbours_ang": "7 Mo at 2.728, 1 Mo at 2.732, 5 Mo at 3.150, 1 Mo at 3.154", "bader_charge_e": 0.0}, "neighbours_ang": "4 Mo at 2.774, 4 Mo at 2.780, 1 Mo at 3.096, 3 Mo at 3.106, 2 Mo at 3.112", "move_off_the_site_ang": 0.0, "bader_charge_e": -0.88, "segregation_on_the_coarser_mesh_eV": -0.001}}, {"height_ang": -11.03, "role": "the reference", "stands_at_eV": 0.0, "r2SCAN": {"without_the_guest": {"neighbours_ang": "8 Mo at 2.729, 6 Mo at 3.150", "bader_charge_e": 0.0}, "neighbours_ang": "6 Mo at 2.775, 2 Mo at 2.781, 2 Mo at 3.102, 4 Mo at 3.108", "move_off_the_site_ang": 0.0, "bader_charge_e": -0.88}}], "relaxation_volume_at_the_reference_from_the_cell's_pressure_r2SCAN_ang3": -0.5, "clean_fault_r2SCAN": {"energy_mJ_per_m2": 1591, "expansion_along_the_normal_ang": 0.18, "volume_for_each_site_ang3": 15.77}, "perfect_crystal_r2SCAN": {"space_group": "Im-3m (229)", "unstrained_cell_to_which_the_indices_refer": {"a_ang": 3.151, "b_ang": 3.151, "c_ang": 3.151, "alpha": 90.0, "beta": 90.0, "gamma": 90.0}, "bulk_modulus_at_fixed_shape_and_sites_GPa": 272}, "structures_r2SCAN": {"about": "The atoms are those nearest the guest, in Å from it, with z along the fault's normal.", "cell_ang": [[0.0, -8.912, 0.0], [8.186, 4.456, 0.0], [0.646, -2.228, 22.051]], "at_a_height_of_-0.75_ang": ["Pd 0.000 0.000 0.000", "Mo 0.871 -0.001 -2.547", "Mo -0.339 2.216 1.508", "Mo -0.347 -2.217 1.507", "Mo -0.960 -2.258 -1.229", "Mo -0.965 2.260 -1.224", "Mo 2.810 0.002 0.029", "Mo 0.601 0.001 2.764", "Mo -2.901 -0.007 0.043", "Mo 1.757 2.193 -1.224", "Mo 1.758 -2.195 -1.226", "Mo -1.846 0.000 -2.494", "Mo -2.132 0.000 2.832", "Mo 2.418 -2.271 1.549", "Mo 2.423 2.270 1.549", "Mo -3.016 -2.225 1.538", "Mo -3.018 2.224 1.533", "Mo 3.302 -0.002 2.782", "Mo 3.597 0.000 -2.525", "Mo -0.049 2.225 -3.800", "Mo -0.050 -2.226 -3.799", "Mo -0.059 -4.456 0.023", "Mo -3.672 2.219 -1.250", "Mo -3.674 -2.221 -1.251", "Mo -1.217 2.224 4.088", "Mo -1.218 -2.226 4.090", "Mo 1.503 2.227 4.090", "Mo 1.503 -2.227 4.089"], "at_the_reference": ["Pd 0.000 0.000 0.000", "Mo 0.911 2.271 1.305", "Mo -0.911 -2.271 -1.305", "Mo 0.912 -2.272 1.306", "Mo -0.912 2.272 -1.306", "Mo 0.919 0.001 -2.620", "Mo -0.919 -0.001 2.620", "Mo 2.781 0.001 0.000", "Mo -2.781 -0.001 0.000", "Mo 1.793 0.001 2.531", "Mo -1.793 -0.001 -2.531", "Mo 1.806 -2.191 -1.265", "Mo -1.806 2.191 1.265", "Mo 1.807 2.190 -1.264", "Mo -1.807 -2.190 1.264", "Mo 3.624 -2.226 1.288", "Mo -3.624 2.226 -1.288", "Mo 3.624 2.226 1.290", "Mo -3.624 -2.226 -1.290", "Mo -3.639 0.000 2.569", "Mo 3.639 0.000 -2.569", "Mo 0.000 -4.456 0.000", "Mo 0.001 -2.230 -3.859", "Mo -0.001 2.230 3.859", "Mo 0.002 2.230 -3.859", "Mo -0.002 -2.230 3.859"]}, "run_times": ["r²SCAN relaxation of the perfect crystal, in the DFT code (1 atoms): 13 s on 8 vCPUs (AMD EPYC).", "r²SCAN single points of the perfect crystal, in the DFT code, in which at least one calculation stopped for want of memory (17 atoms): 650 s on 8 vCPUs (AMD EPYC).", "r²SCAN relaxations and single points along a slip, in the DFT code, 2 runs (17 atoms): 301 to 2,166 s each on 16 vCPUs (AMD EPYC).", "a search of a guest's sites and forms on the learned potential PET-MAD (102 atoms): 28 s on 16 vCPUs (AMD EPYC).", "r²SCAN runs of the wide cell without a guest, in the DFT code, 2 runs (102 atoms): 104 to 820 s each on 16 vCPUs (AMD EPYC).", "r²SCAN relaxation and single point of a guest at one site, in the DFT code, 5 runs (102 atoms): 1,847 to 9,528 s each on 16 vCPUs (AMD EPYC, Intel Xeon, Intel Xeon 6975P-C).", "PBEsol search for the perfect crystal's volume, in the DFT code (1 atoms): 5 s on 8 vCPUs (AMD EPYC).", "PBEsol single points on r²SCAN's structures, in the DFT code, 3 runs (102 atoms): 887 to 922 s each on 16 vCPUs (AMD EPYC 9755, Intel Xeon).", "RPBE search for the perfect crystal's volume, in the DFT code (1 atoms): 6 s on 8 vCPUs (AMD EPYC).", "RPBE single points on r²SCAN's structures, in the DFT code, 3 runs (102 atoms): 478 to 1,911 s each on 16 vCPUs (AMD EPYC, Intel Xeon 6975P-C, Intel Xeon Platinum 8488C)."]}